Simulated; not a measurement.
{"property": "cleavage", "host": "ZnTe", "host_structure": "zinc-blende", "plane": "(1 1 1)", "series": ["The cleavage of zinc-blende ZnTe", "The cleavage of zinc-blende crystals on (1 1 1)"], "definition": "The work of separation is the energy to part the crystal at a cut, per unit area, and so is the sum of the two new faces' energies. The rigid one moves the two sides apart with no atom relaxed, and the traction is its slope with the opening. The cut is the one with the lowest relaxed work that was found in the plane's own cell, and the lowest work also counts any wider cell that was searched. Griffith's toughness is the stress intensity at which a sharp mode-I crack on this plane releases the lowest work, by anisotropic elasticity in plane strain. It is given as a range over the directions of the crack's front. It leaves out lattice trapping and plastic flow, so a ductile metal's real toughness is far higher. The z axis is the plane's normal, so a slab's upper face is (1 1 1).", "method": "r²SCAN in VASP 6.6.1 (a patched build), on 12 atoms that are 21.2 Å thick, in a cell of 4.32 × 4.32 Å at 60°, with about 12.5 Å of vacuum once they're apart. The learned potential PET-MAD ranked 3 cuts of the plane's own cell, and searched the lowest for other forms, in 62 relaxations from shakes and bursts of heat. It searched 1 doubled cell and the 2×2 one likewise, for reconstructions and stepped cuts, in 3538 more. r²SCAN then relaxed the starts that are listed, and every value and structure here is DFT's. No atom was added or removed, and a reconstruction of a longer period would be missed. Proposed forms in which a layer peels off were left out, since in a metastable crystal they begin another phase. So were clean faces on which the search's heat or hard shakes had put an atom on another element's site, or sunk one metal below another, which takes diffusion. The slab's middle, with 4 of its atoms, was held as in the crystal. The rest was relaxed on 27 k-points, and the energy is on 75 k-points, with Gaussian smearing of 0.1 eV and, where its faces differ, a dipole correction. A relaxation had that only if the slab has a gap and its two vacuum levels differ by over 1 eV. The closed cell has the same points in the plane, and its cut was opened by lengthening its third vector, with fewer points along that as it opens. All values are from plane waves to 600 eV and the PAW datasets Zn_GW and Te (but Te_GW in HSE06). Stresses were corrected for the basis's Pulay stress. Moments, parallel on each face, were tried on the atoms that lose bonds, in the rigid cut and in any low slab with a gap under 0.6 eV. A magnetic state is given if it's over 4 meV lower, so where moments are just setting in, a traction can be too high by a few per cent of the peak. PBEsol and r²SCAN+rVV10 repeated the key energies, and the traction at r²SCAN's peak, as single points on its structures, strained to their own lattices, but for r²SCAN+rVV10, which is on r²SCAN's. HSE06 repeated the relaxed work on the unstrained structures and 12 k-points, with r²SCAN's change to the finer mesh added. The other functionals had the starting moments of r²SCAN's magnetic states, and tried no others. Bader's charges are from critic2. Neighbours are listed out to 3.23 Å, or to 1.22 times the nearest one's distance if that is more, and gaps are those on the k-mesh. There is no spin–orbit coupling, zero-point motion or temperature.", "known_errors": "On the cases calculated so far, the main method missed its check against published measurements, most of them taken from abstracts or at second hand: Griffith's toughness was off by 31% (0.18 MPa√m) at the median of 37 measured planes of brittle crystals, and too low in 25, and the order was right in 92% of the pairs whose measurements differ by over 30%. The plane of lowest toughness was one that is seen to cleave most readily in 36 of 47 crystals. In a sample of planes, a finer k-mesh or a thicker slab moved the work by under 1%, but by 3% where a face reconstructs deeply. Single points in a second code, our DFT code, on the same structures gave most works within 2%, and all within about 4%. With dispersion a slab still attracts its images: twice the vacuum raised such functionals' works by up to 0.013 J/m², which is 3% of a layered crystal's. A harder search of the wider cells was then added wherever a wider form competes, except in metallic elements, but such a plane may have a still lower one. The traction is that of the cut of the lowest rigid work, and on the learned potential another cut's peak is over 10% lower in 4% of planes.", "doubts": ["Some of these results are doubtful; see the notes after them."], "rigid_work_of_separation_J_per_m2": {"r2SCAN": 1.966, "PBEsol": 1.87, "r2SCAN+rVV10": 2.18}, "relaxed_work_of_separation_J_per_m2": {"r2SCAN": 1.798, "PBEsol": 1.639, "r2SCAN+rVV10": 1.982, "HSE06": 1.856}, "relaxed_work_of_separation_in_a_wider_cell_J_per_m2": {"r2SCAN": 0.876, "PBEsol": 0.859, "r2SCAN+rVV10": 1.083, "HSE06": 0.828}, "agreement_on_the_lowest_work": "The methods span 0.255 J/m², or 28% of their mean size.", "peak_traction_GPa": {"r2SCAN": 10.2, "PBEsol": 10.2, "r2SCAN+rVV10": 10.8}, "agreement_on_the_traction": "The methods span 0.6 GPa, or 6% of their mean size.", "opening_at_the_peak_r2SCAN_ang": 0.6, "Griffith_toughness_r2SCAN_MPa_sqrt_m": [0.252, 0.255], "stiffness_along_the_normal_r2SCAN_GPa": 95, "cut": {"bonds_broken_in_the_cell": "1 Zn–Te of 2.65 Å", "outermost_atoms": "1 Zn on the upper face and 1 Te on the lower", "gap_between_its_atomic_planes_ang": 2.65, "bonds_broken_per_nm2": 6.2, "rigid_work_per_broken_bond_r2SCAN_eV": 1.99}, "perfect_crystal_r2SCAN": {"space_group": "F-43m (216)", "conventional_cell_to_which_the_indices_refer": {"a_ang": 6.116}, "gap_eV": 1.78, "atoms": [{"element": "Te", "neighbours_ang": "4 Zn at 2.648", "bader_charge_e": -0.59}, {"element": "Zn", "neighbours_ang": "4 Te at 2.648", "bader_charge_e": 0.59}]}, "rigid_opening_r2SCAN": {"columns": ["opening_ang", "energy_J_per_m2", "traction_GPa", "gap_eV", "largest_moment_muB"], "rows": ["0 | 0.0 | -0.01 | 1.78 | –", "0.15 | 0.046 | 5.44 | 1.7 | –", "0.3 | 0.153 | 8.28 | 1.56 | –", "0.45 | 0.291 | 9.71 | 1.36 | –", "0.6 | 0.441 | 10.2 | 1.14 | –", "0.68 | 0.523 | 10.1 | 1.01 | –", "0.8 | 0.644 | 10.1 | 0.82 | –", "1.05 | 0.884 | 9.17 | 0.45 | –", "1.4 | 1.174 | 7.3 | 0.0 | –", "1.9 | 1.478 | 4.57 | 0.0 | –", "2.6 | 1.701 | 2.02 | 0.0 | –", "3.6 | 1.817 | 0.59 | 0.0 | 0.08", "apart | 1.966 | – | 0.0 | 0.11"]}, "starts_on_the_coarser_mesh_r2SCAN": [{"start": "the rigid cut", "work_J_per_m2": 1.84}, {"start": "the potential's lowest", "work_J_per_m2": 1.8, "ended": "as the one given"}, {"start": "a shake of the best", "work_J_per_m2": 1.8}, {"start": "the potential's lowest", "cells": 4, "cut": "another, which is stepped", "work_J_per_m2": 0.88, "ended": "as the one given"}, {"start": "the potential's lowest", "cells": 4, "cut": "another, which is stepped", "work_J_per_m2": 1.28}, {"start": "the potential's lowest", "cells": 4, "work_J_per_m2": 1.44}, {"start": "a shake of the best", "cells": 4, "cut": "another, which is stepped", "work_J_per_m2": 0.88}], "relaxed_slab_r2SCAN": {"slab_gap_eV": 0.0, "work_function_eV": {"upper_face": 3.17, "lower_face": 6.43}, "outermost_atoms_of_the_upper_face": [{"element": "Te", "depth_ang": 0.0, "moved_outwards_ang": 0.18, "moved_sideways_ang": 0.04, "neighbours_ang": "3 Zn at 2.585, 1 Zn at 2.784", "bader_charge_e": -0.54}, {"element": "Zn", "depth_ang": 0.67, "moved_outwards_ang": -1.37, "moved_sideways_ang": 0.04, "neighbours_ang": "3 Te at 2.585", "bader_charge_e": 0.49}], "outermost_atoms_of_the_lower_face": [{"element": "Te", "depth_ang": 0.0, "moved_outwards_ang": 0.11, "moved_sideways_ang": 0.02, "neighbours_ang": "3 Zn at 2.650", "bader_charge_e": -0.47}, {"element": "Zn", "depth_ang": 0.89, "moved_outwards_ang": 0.11, "moved_sideways_ang": 0.02, "neighbours_ang": "3 Te at 2.650, 1 Te at 2.736", "bader_charge_e": 0.56}], "structure": {"cell_ang": [[4.325, 0.0, 0.0], [2.162, 3.745, 0.0], [0.0, 0.0, 31.0]], "atoms_ang": ["Te 0.016 0.007 6.137", "Zn 2.179 1.256 7.025", "Te 2.169 1.250 9.762", "Zn 4.332 2.499 10.588", "Te 4.326 2.495 13.312", "Zn 6.488 3.743 14.195", "Te 6.488 3.743 16.843", "Zn 8.650 4.992 17.726", "Te 8.642 4.987 20.439", "Zn 10.806 6.236 21.301", "Te 10.778 6.221 24.085", "Zn 12.941 7.469 23.415"]}}, "slab_in_the_wider_cell_r2SCAN": {"cell": "8.65 × 8.65 Å at 60°", "sort": "a stepped cut, which shares the atoms otherwise between the sides", "slab_gap_eV": 1.04, "ionisation_energy_of_the_highest_filled_level_which_may_be_a_surface_state_eV": {"upper_face": 4.92, "lower_face": 5.76}, "outermost_atoms_of_the_upper_face": [{"element": "Zn", "depth_ang": 0.0, "neighbours_ang": "2 Te at 2.542, 1 Te at 2.675", "bader_charge_e": 0.54}, {"element": "Te", "depth_ang": 0.03, "neighbours_ang": "2 Zn at 2.542, 1 Zn at 2.663", "bader_charge_e": -0.51}, {"element": "Te", "depth_ang": 0.08, "neighbours_ang": "3 Zn at 2.676, 1 Zn at 2.686", "bader_charge_e": -0.63}], "outermost_atoms_of_the_lower_face": [{"element": "Te", "depth_ang": 0.0, "neighbours_ang": "3 Zn at 2.582", "bader_charge_e": -0.47}, {"element": "Te", "depth_ang": 0.16, "neighbours_ang": "1 Zn at 2.614, 1 Zn at 2.736, 2 Zn at 2.810", "bader_charge_e": -0.58}, {"element": "Zn", "depth_ang": 0.71, "neighbours_ang": "3 Te at 2.614, 3 Zn at 2.728", "bader_charge_e": 0.52}, {"element": "Zn", "depth_ang": 1.17, "neighbours_ang": "1 Te at 2.582, 1 Te at 2.672, 1 Zn at 2.728, 2 Te at 2.810", "bader_charge_e": 0.56}, {"element": "Zn", "depth_ang": 1.41, "neighbours_ang": "1 Te at 2.574, 3 Te at 2.736", "bader_charge_e": 0.61}], "structure": {"cell_ang": [[8.649, 0.0, 0.0], [4.325, 7.491, 0.0], [0.0, 0.0, 33.7]], "atoms_ang": ["Te 2.163 1.195 8.724", "Te 4.375 5.029 8.725", "Te 6.487 1.254 8.560", "Te 8.599 5.029 8.725", "Zn 2.163 3.750 9.272", "Zn 6.487 6.247 9.966", "Zn 8.482 2.406 9.726", "Zn 10.812 6.441 9.725", "Te 4.331 2.498 12.392", "Te 6.487 6.247 12.540", "Te 8.643 2.498 12.392", "Te 10.812 6.254 12.391", "Zn 4.492 2.406 9.726", "Zn 8.680 7.512 13.319", "Zn 10.812 3.750 13.298", "Zn 12.944 7.512 13.319", "Te 6.487 3.745 15.960", "Te 8.649 7.491 15.960", "Te 10.812 3.745 15.960", "Te 12.974 7.491 15.960", "Zn 6.487 3.715 13.318", "Zn 10.812 8.739 16.843", "Zn 12.974 4.994 16.843", "Zn 15.136 8.739 16.843", "Te 8.649 4.994 19.491", "Te 10.812 8.739 19.491", "Te 12.974 4.994 19.491", "Te 15.136 8.739 19.491", "Zn 8.649 4.994 16.843", "Zn 12.972 9.987 20.371", "Zn 15.136 6.241 20.371", "Zn 17.301 9.987 20.371", "Te 10.812 6.234 23.051", "Te 12.979 9.977 23.012", "Te 15.136 6.241 23.012", "Te 17.294 9.977 23.012", "Zn 10.812 6.243 20.397", "Zn 15.136 11.212 23.953", "Zn 17.287 7.490 23.955", "Zn 19.461 11.228 23.874", "Te 13.165 7.580 26.610", "Te 15.136 10.995 26.608", "Te 17.108 7.580 26.610", "Te 19.461 11.214 26.560", "Zn 12.986 7.490 23.955", "Zn 17.145 12.551 26.635", "Zn 19.461 8.536 26.638", "Zn 21.777 12.551 26.635"]}}, "notes_on_the_results": {"doubts": ["The narrow slab relaxed without the dipole correction, though its faces' levels differ by 3.3 eV. With it its ions would move a little, and those levels with them.", "The cut's two faces differ, and charge or a field can pass between them through so thin a slab. The work may then depend on its thickness. The rigid cut has no gap, as is usual for a polar cut, whose work may be much lower with a stepped cut in a larger cell than was searched."]}, "run_times": ["r²SCAN relaxation of the crystal, in VASP (2 atoms): 253 s on 16 vCPUs (AMD EPYC).", "a search of cuts and their faces on the learned potential PET-MAD (12 atoms): 133 s on 16 vCPUs (Intel Xeon).", "r²SCAN relaxation of a slab, in VASP, 2 runs (12 atoms): 410 to 423 s each on 16 vCPUs (AMD EPYC, Intel Xeon).", "r²SCAN trial of moments, in VASP, 3 runs (12 atoms): 374 to 522 s each on 16 vCPUs (AMD EPYC, Intel Xeon).", "r²SCAN relaxation of a slab, from a shake, in VASP (12 atoms): 635 s on 16 vCPUs (AMD EPYC).", "r²SCAN single point of the closed cell, in VASP, 2 runs (12 atoms): 59 to 171 s each on 16 vCPUs (AMD EPYC, Intel Xeon).", "r²SCAN single point of a slab, in VASP, 3 runs (12 atoms): 107 to 943 s each on 16 vCPUs (AMD EPYC, Intel Xeon).", "r²SCAN single point of a partly opened cut, in VASP, 11 runs (12 atoms): 149 to 585 s each on 16 vCPUs (AMD EPYC, Intel Xeon).", "PBEsol relaxation of the crystal, in VASP (2 atoms): 38 s on 16 vCPUs (AMD EPYC).", "PBEsol single point of the closed cell, in VASP (12 atoms): 77 s on 16 vCPUs (Intel Xeon).", "PBEsol single point of a slab, in VASP, 3 runs (12 atoms): 220 to 438 s each on 16 vCPUs (AMD EPYC).", "PBEsol single point of a partly opened cut, in VASP (12 atoms): 84 s on 16 vCPUs (AMD EPYC).", "r²SCAN+rVV10 single point of the closed cell, in VASP (12 atoms): 153 s on 16 vCPUs (AMD EPYC).", "r²SCAN+rVV10 single point of a slab, in VASP, 2 runs (12 atoms): 824 to 1,955 s each on 16 vCPUs (AMD EPYC).", "r²SCAN+rVV10 single point of a partly opened cut, in VASP (12 atoms): 297 s on 16 vCPUs (AMD EPYC).", "HSE06 single point of the closed cell, in VASP (12 atoms): 497 s on 32 vCPUs (AMD EPYC).", "HSE06 single point of a slab, in VASP, 3 runs (12 to 48 atoms): 751 to 5,682 s each on 32 vCPUs (AMD EPYC, Intel Xeon).", "a search of faces in a wider cell on the learned potential PET-MAD, 6 runs (24 to 48 atoms): 879 to 8,081 s each on 16 vCPUs (AMD EPYC).", "r²SCAN relaxation of a slab, in VASP, 4 runs (48 atoms): 2,245 to 5,611 s each on 32 vCPUs (AMD EPYC, Intel Xeon).", "r²SCAN trial of moments, in VASP, 2 runs (48 atoms): 3,122 to 3,142 s each on 32 vCPUs (AMD EPYC, Intel Xeon).", "r²SCAN relaxation of a slab, from a shake, in VASP (48 atoms): 2,847 s on 32 vCPUs (AMD EPYC).", "r²SCAN single point of a slab, in VASP, 4 runs (48 atoms): 362 to 6,614 s each on 32 vCPUs (AMD EPYC, Intel Xeon).", "PBEsol single point of a slab, in VASP, 2 runs (48 atoms): 1,710 to 12,641 s each on 32 vCPUs (Intel Xeon).", "r²SCAN+rVV10 single point of a slab, in VASP, 2 runs (48 atoms): 2,637 to 4,856 s each on 32 vCPUs (AMD EPYC, Intel Xeon).", "r²SCAN phonons and stiffness of the unstrained crystal, in VASP (32 atoms): 2,783 s on 32 vCPUs (Intel Xeon)."]}